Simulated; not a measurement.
{"step": "PH2* → PH* + H*", "face": "β-Mo₂N(001)", "method": "r²SCAN+rVV10 single points in two plane-wave PAW programs, our DFT code and VASP 6.6.1 (at 600 eV, mostly on its GW or hard potentials, with real-space projectors and from a rough start in RPBE), on a saddle and the minima on its two sides, as rev-vdW-DF2 made them from a learned potential's path. They share the slab of 108 atoms, the k-mesh and the smearing. Both values are without spin, so that they can be compared. rev-vdW-DF2 found no moment at the saddle, though r²SCAN may have a lower, magnetic state. The minima needn't be the lowest states of the reactants and products, and a star marks what is adsorbed. This tests the programs, and says nothing of the functional's own error.", "bonded": {"before": "P to 2 Mo", "top": "P to 3 Mo", "after": "P to 4 Mo; H to 3 Mo"}, "top_above_the_minimum_before_it_eV": {"our DFT code": 0.025, "VASP": 0.028, "difference": "0.003 eV, of values near zero"}, "top_above_the_minimum_after_it_eV": {"our DFT code": 1.179, "VASP": 1.176, "difference": "0.003 eV, 0.3% of their mean size"}, "run_times": ["r²SCAN+rVV10 single point on a slab in our DFT code, with a search for lower electronic states, 3 runs (111 atoms): 233 to 337 s each on 16 vCPUs (AMD EPYC, Intel Xeon)."]}